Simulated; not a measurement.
{"formula": "SrPd4In6", "space_group": "P-6m2", "property": "Bader charges", "method": {"name": "r²SCAN, with Bader's analysis of the density", "program": "our DFT code", "known_error": "In our tests on over 100 crystals, our DFT code's and VASP's mean charges of an element differed by 0.01 e in the median, and by about 0.3 e at most, in perchlorates, where our DFT code's match a calculation with all the electrons."}, "notes": ["Sites are numbered by element in the order of the structure's list, and are given only where an element's atoms differ by 0.05 e or more.", "A Bader charge is not an oxidation state: in a salt it's usually smaller, and in an alloy it also counts how the atoms share the space.", "Our own script averages the atoms' charges, and gives any maximum of the density on a bond between two like atoms of a non-metal or metalloid to those atoms.", "Electrons between the atoms, as in an electride, count as an atom's unless the density has a maximum there."], "values": {"mean_charges_e": {"Sr": 1.41, "Pd": -0.84, "In": 0.33}, "charges_of_unlike_sites_e": {"Pd1": -0.98, "Pd2": -0.79, "In1": 0.43, "In2": 0.23}, "mean_basin_volumes_Å3": {"Sr": 20.1, "Pd": 21.8, "In": 20.9}}, "structure": {"cell": {"a": 7.839, "c": 4.379}, "sites": [["Sr", "1a", 0, 0, 0], ["Pd", "1c", "1/3", "2/3", 0], ["Pd", "3k", 0.7917, 0.2083, 0.5], ["In", "3j", 0.5342, 0.4658, 0], ["In", "3k", 0.1966, 0.8034, 0.5]], "relaxed_in": "r²SCAN", "starting_structure": "a guess, made by putting other elements into a known structure and scaling its cell"}, "ground_state": {"method": "r²SCAN", "program": "our DFT code", "energy_above_hull_meV_per_atom": 14, "magnetic_order": "none"}, "run_times": {"this_property": ["Our DFT code, r²SCAN single point with Bader charges (11 atoms, 588 k-points): 88 s on 4 vCPUs (Intel Xeon)."]}}